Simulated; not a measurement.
{"property": "nucleation of a metal on a surface: a small cluster, flat against heaped", "metal": "Al", "atoms": 5, "substrate": "bare GaN(10-10)", "series": ["Al clusters on bare GaN(10-10), by the number of atoms", "Clusters of 5 atoms on bare GaN(10-10), by the metal", "Clusters of 5 Al atoms, by the substrate"], "slab": "The slab was cut from the bulk crystal, with 4 bilayers and a bare, relaxed back. The lowest 2 are held. Its cell has 96 atoms.", "method": "Plane-wave PAW DFT, with a dipole correction, a 2×2 k-mesh and 0.03 eV of Gaussian smearing, from which the energies are extrapolated to none. r²SCAN+rVV10 (cutoff 510 eV) chose the structures. PBEsol (510 eV) and rev-vdW-DF2 (510 eV) relaxed those again wherever they give a value, with no wider search. All are on r²SCAN+rVV10's lattice. In the DFT code each final energy had a search for lower electronic states with collinear spins, which doesn't try every magnetic order. There is no spin–orbit, zero-point or thermal term, and no vibrations were calculated. The free atom is in each method's lowest state, which needn't be the real atom's.", "search": "The learned potentials PET-MAD-S v1.6.0 and PET-OMat-S v1.0.0 (with D3) and a third one relaxed 490 random, grown and altered starts, and any that split or came within 4.3 Å of its periodic image was dropped. r²SCAN+rVV10 at 450 eV on a 1×1 k-mesh shifted off Γ began to relax 23 of their low structures, and went on with 8, of which 4 had the full settings. A potential also chose some of the relaxations' steps, but every structure here ends on DFT's own forces (at most 0.06 eV/Å, or 0.08 in the other relaxed methods).", "definitions": "A cluster is heaped if an atom sits on top of others, or stands over 1.2 Å above one and clearly further from the slab, so an upright one counts. Any other is called flat, and can be tilted, puckered or even three-dimensional. Either may be a saddle. One under which a bond of the slab has parted counts apart, as reacted. Reactions, alloying and defects weren't searched for. But for their difference, the energies are of the lower of flat and heaped, and a positive binding is a gain.", "known_errors": "This method missed our own marks against measurements. In r²SCAN+rVV10, dimers' binding on metals had a median error of 47% (0.09 eV; always guessing the measured median gives 34%), too strong in 6 of 14, with the right sign in 10 of 11 changes over 0.1 eV. Lone atoms' binding, nearly all on metals, had a median error of 26% (0.53 eV; always guessing the measured median gives 15%), too strong in 21 of 26, with the right sign in 48 of 62 changes over 0.1 eV. Whether the flat cluster of six is the lower gave the observed wetting in 50 of 59 pairs, and wrongly said 'wets' in 9 and 'does not wet' in 0, while guessing that metals alone are wetted gets 50. No nitride, silica or passivated face was among these. A search of twice the effort from another seed, on 25 random pairs of this sort, ended over 0.1 eV lower for 8 of 129 structures and as much higher for 1 (by at most 1.2 eV, or 11% of that one's binding against free atoms). It found 6 forms that the first hadn't, and missed 3. With a denser mesh (and a metal one layer thicker) or a wider sheet, the binding per atom of 12 clusters of four against free atoms moved by at most 0.09 eV (2%). Heaped less flat moved by at most 0.11 eV (10% of its mean size), but for one case whose new search missed the lowest heap, by 2.0 eV.", "doubts": ["Some of these results are doubtful; see the notes after them."], "energies_eV": {"heaped less flat, for the whole cluster (positive if flat is lower)": {"r²SCAN+rVV10": 0.9, "PBEsol": 0.82, "rev-vdW-DF2": 1.18}, "binding per atom, against lone adatoms": {"r²SCAN+rVV10": 0.65, "PBEsol": 0.75, "rev-vdW-DF2": 0.62}, "binding of the last atom, against a lone adatom": {"r²SCAN+rVV10": 0.87, "PBEsol": 1.01, "rev-vdW-DF2": 0.96}, "energy per atom over the bulk metal": {"r²SCAN+rVV10": 0.0, "PBEsol": 0.11, "rev-vdW-DF2": -0.17}, "binding per atom, against free atoms": {"r²SCAN+rVV10": 3.74, "PBEsol": 3.7, "rev-vdW-DF2": 3.52}, "binding against two clusters, of 3 and 2 atoms": {"r²SCAN+rVV10": 1.34, "PBEsol": 1.37, "rev-vdW-DF2": 1.36}}, "agreement_on_the_sign": {"heaped less flat, for the whole cluster (positive if flat is lower)": "all 3 methods agree", "binding per atom, against lone adatoms": "all 3 methods agree"}, "structures_in_r²SCAN+rVV10": {"surface_cell_ang": [[10.85, 0.0], [-4.94, 9.09]], "flat": {"shape": "a line", "raised_atoms": 0, "distances_between_neighbours_ang": [2.67, 2.67, 3.16, 3.19], "each_atom's_nearest_in_the_slab_ang": ["N 1.91", "N 1.92", "N 1.91", "N 1.88", "N 1.92"], "heights_over_the_clean_slab's_highest_atom_but_H_ang": [1.6, 1.66, 1.6, 1.77, 1.66], "largest_move_of_a_slab_atom_but_H_ang": 0.5, "bader_charge_e": 4.71, "atoms'_Hirshfeld_moments_muB": [0.0, 0.2, 0.0, 0.2, 0.2], "moment_of_the_cell_muB": 1.0, "highest_filled_and_lowest_empty_level_on_the_mesh_from_the_vacuum_eV": [-4.46, -3.96], "binding_within_the_cluster_lifted_off_and_frozen_eV": 5.53, "binding_of_that_frozen_cluster_to_the_slab_eV": 13.16, "distance_to_its_periodic_image_ang": 5.1, "atoms_from_its_middle_ang": ["Al -5.17 -2.68 -0.06", "Al 2.76 1.53 0.00", "Al 5.07 2.88 -0.06", "Al 0.12 -0.25 0.11", "Al -2.79 -1.48 0.00"], "nearest_slab_atoms_ang": ["N 0.48 -0.89 -1.61", "N 6.03 2.14 -1.53", "N -5.08 -3.89 -1.53", "N 3.25 0.61 -1.61", "N -2.28 -2.39 -1.61", "Ga 4.53 4.96 -1.44", "Ga -6.63 -1.09 -1.44", "Ga -3.85 0.41 -1.45", "Ga 1.75 3.45 -1.45", "Ga -3.98 -2.60 -2.57", "Ga 4.35 1.93 -2.57", "Ga -1.25 -1.08 -2.57", "Ga 1.59 0.46 -2.57", "N -4.94 -0.88 -2.54", "N 3.43 3.67 -2.54", "Ga 7.15 3.46 -2.47", "Ga -6.79 -4.11 -2.47", "Ga 1.37 -2.53 -1.97", "Ga -1.14 2.09 -1.92", "N -2.16 0.63 -2.57", "N 0.65 2.16 -2.57"]}, "heaped": {"shape": "three-dimensional", "raised_atoms": 1, "distances_between_neighbours_ang": [2.52, 2.54, 2.55, 2.66, 2.71, 2.74], "each_atom's_nearest_in_the_slab_ang": ["Ga 3.17, N 3.38", "Ga 2.67, Ga 2.86", "N 1.92", "N 1.85", "N 1.93, N 1.94"], "heights_over_the_clean_slab's_highest_atom_but_H_ang": [3.21, 2.34, 1.61, 1.72, 1.33], "largest_move_of_a_slab_atom_but_H_ang": 0.48, "atoms'_Hirshfeld_moments_muB": [0.1, 0.0, 0.0, 0.0, 0.2], "moment_of_the_cell_muB": 1.0, "highest_filled_and_lowest_empty_level_on_the_mesh_from_the_vacuum_eV": [-4.31, -3.73], "binding_within_the_cluster_lifted_off_and_frozen_eV": 8.02, "binding_of_that_frozen_cluster_to_the_slab_eV": 9.78, "distance_to_its_periodic_image_ang": 4.6, "atoms_from_its_middle_ang": ["Al -1.14 0.12 1.16", "Al 1.06 -0.73 0.30", "Al -2.33 1.71 -0.44", "Al 0.41 1.77 -0.32", "Al 2.00 -2.86 -0.71"], "nearest_slab_atoms_ang": ["N 0.93 2.20 -2.04", "N -1.89 0.79 -2.06", "N 3.29 -2.37 -2.06", "N 0.81 -3.79 -1.94", "Ga 1.67 -2.50 -3.17", "Ga -3.34 3.50 -1.89", "Ga 1.89 0.41 -1.96", "Ga -0.84 -0.87 -1.83", "Ga 4.28 -4.04 -2.06", "Ga -0.76 2.05 -3.02", "Ga -3.60 0.51 -2.93", "N 0.76 -0.80 -3.02", "N -1.69 3.73 -3.01", "N -4.48 2.25 -2.95"]}}, "lone_adatom": {"binding_against_the_free_atom_eV": {"r²SCAN+rVV10": 3.09, "PBEsol": 2.95, "rev-vdW-DF2": 2.9}, "in_r²SCAN+rVV10": {"each_atom's_nearest_in_the_slab_ang": ["N 1.90"], "heights_over_the_clean_slab's_highest_atom_but_H_ang": [1.66], "largest_move_of_a_slab_atom_but_H_ang": 0.45, "bader_charge_e": 0.93, "atoms'_Hirshfeld_moments_muB": [0.6], "moment_of_the_cell_muB": 1.0, "highest_filled_and_lowest_empty_level_on_the_mesh_from_the_vacuum_eV": [-4.51, -3.88]}}, "free_atom's_unpaired_electrons": {"r²SCAN+rVV10": 1.0, "PBEsol": 1.0, "rev-vdW-DF2": 1.0, "HSE06+D3(BJ)": 1.0}, "bulk_metal_cohesive_energy_eV": {"r²SCAN+rVV10": 3.74, "PBEsol": 3.81, "rev-vdW-DF2": 3.35}, "clean_slab_in_r²SCAN+rVV10": {"band_edges_from_the_vacuum_on_a_2x2_mesh_through_Gamma_eV": [-5.87, -3.91]}, "other_runs": "Those of the lone adatom, the clean slab and the other references are in this pair's record of two atoms, and each smaller cluster's in its own.", "notes_on_the_results": {"doubts": ["The lone adatom is only metastable. A separate search found one that stretches or opens a bond of the surface, and is more strongly bound by 1.69 eV in r²SCAN+rVV10 (35% of its binding).", "The program questioned the state or energy of the flat cluster of 4 in r²SCAN+rVV10 (unconfirmed_state), the flat cluster of 4 in rev-vdW-DF2 (unconfirmed_state) and the flat cluster of 4 in HSE06+D3(BJ) (unconfirmed_state)."]}, "run_times": ["relaxations with a learned potential, and not DFT, 5 runs (101 atoms): 1 to 11 s each on one shared H100.", "search for a cluster's structures on the learned potential PET-MAD-S v1.6.0 (101 atoms): 394 s on 8 vCPUs (Intel Xeon).", "search for a cluster's structures on the learned potential PET-OMat-S v1.0.0 (101 atoms): 323 s on 8 vCPUs (Intel Xeon).", "r²SCAN+rVV10 points of a first look at a cluster, in the DFT code, 14 runs (101 atoms): 127 to 210 s each on 8 vCPUs (AMD EPYC 9755).", "r²SCAN+rVV10 points of a first look at a cluster (first steps chosen on PET-MAD-S v1.6.0, corrected to them), in the DFT code, 6 runs (101 atoms): 173 to 325 s each on 8 vCPUs (AMD EPYC 9755, Intel Xeon).", "r²SCAN+rVV10 points of a first look at a cluster (first steps chosen on PET-OMat-S v1.0.0, corrected to them), in the DFT code, 3 runs (101 atoms): 153 to 324 s each on 8 vCPUs (AMD EPYC 9755, Intel Xeon).", "r²SCAN+rVV10 points that relax a cluster, in the DFT code, 6 runs (101 atoms): 68 to 708 s each on 8 vCPUs (AMD EPYC 9755).", "r²SCAN+rVV10 points that relax a cluster (first steps chosen on PET-MAD-S v1.6.0, corrected to them), in the DFT code, 2 runs (101 atoms): 77 to 337 s each on 8 vCPUs (AMD EPYC 9755, Intel Xeon).", "r²SCAN+rVV10 points that relax a cluster, with the search for lower states, in the DFT code, 3 runs (101 atoms): 246 to 868 s each on 16 vCPUs (AMD EPYC, Intel Xeon).", "r²SCAN+rVV10 points that relax a cluster, with the search for lower states (first steps chosen on PET-MAD-S v1.6.0, corrected to them), in the DFT code (101 atoms): 522 s on 16 vCPUs (Intel Xeon).", "PBEsol points that relax a cluster, with the search for lower states (first steps chosen on PET-MAD-S v1.6.0, corrected to them), in the DFT code (101 atoms): 256 s on 16 vCPUs (Intel Xeon).", "rev-vdW-DF2 points that relax a cluster, with the search for lower states (first steps chosen on PET-MAD-S v1.6.0, corrected to them), in the DFT code (101 atoms): 193 s on 16 vCPUs (AMD EPYC).", "r²SCAN+rVV10 single points of a cluster lifted off its slab, with the search for lower states, in the DFT code, 2 runs (5 atoms): 294 to 700 s each on 8 vCPUs (AMD EPYC 9755).", "PBEsol points that relax a cluster, with the search for lower states, in the DFT code (101 atoms): 178 s on 16 vCPUs (AMD EPYC).", "rev-vdW-DF2 points that relax a cluster, with the search for lower states, in the DFT code (101 atoms): 275 s on 16 vCPUs (AMD EPYC)."]}